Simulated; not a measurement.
{"material": "Pm-3m RuAl(110) on I4₁/amd ZrSiO₄(100)", "family": "metals on semiconductors and insulators", "design": {"substrate": "ZrSiO4", "film": "RuAl", "fit": 1}, "method": "One abrupt interface between two stoichiometric slabs in vacuum, at 0 K, with the film strained to the substrate. Indices are on the axes of each space group's standard setting. Each crystal was relaxed beforehand in r²SCAN+rVV10 in VASP. The learned potential PET-MAD ranked its faces and endings, and with D3 chose the arrangement, and but for magnetic metals and some other magnets set the film's thinning and inner displacements and each slab's far face, which DFT holds as they are. r²SCAN+rVV10 in our DFT code (PAW, 480 eV, dipole correction) relaxed up to 6 Å on each side of the interface, and the same atoms of each slab alone, for up to three pairs of endings. The values are those of the pair with the highest work of separation less the cost of its two cuts, which is the potential's less what the bare slabs gain in DFT. Band edges are those of the unstrained bulk crystals in HSE06, plus any spin–orbit shift from r²SCAN in VASP, lined up by the atoms' potentials in each slab's middle, and followed to the interface along any field there.", "check_against_measurements": {"summary": "The barriers were compared with published measurements on 249 pairs, whatever face was measured and with a pair's two barriers related by its measured gap, and were 0.45 eV off for electrons and 0.53 for holes (root mean square), with the largest misses on wide gaps. Their differences between two substrates under one metal beat predicting none, though for electrons only narrowly without the gaps of over 5 eV, but those between two metals on one substrate didn't: they were 0.44 eV off against 0.38, though 70% of those measured at 0.2 eV or more had the right sign. The works were compared with those of 62 pairs, mostly from liquid drops on ceramics or glass and then raised by 28% (the median by which the solid metals' calculated surface energies exceed their liquids' measured surface tensions), and were 0.76 J/m² too high on average, most of all on nitrides, SiC and diamond, and their differences were worse than predicting none (1.04 against 0.54 J/m²). The dipole is unchecked. Where two metals' barriers were calculated to differ by 0.65 eV or more, the measured difference was typically a third of that, so a ranking of metals is the calculation's, and may not hold in real contacts. The 25 electron barriers that were calculated at 0.6 eV or less, with 1.5 eV or more for holes, were 0.5 eV too low on average. About a fifth of the library was added after this comparison: most of its magnets, ordered alloys and semimetals, every crystal of over 24 atoms, and those with Pr, Nd or a noble gas. Eleven electron barriers with those metals, seven of them Cr's, were then 0.77 eV off, or 0.43 without Cr on BN, which was 2.2 eV too low. Three more were stopped unfinished.", "properties": {"electron barrier": {"bar": "missed, with an error in a change of substrate of 0.63 eV, against a bar of 0.40 and 1.31 for predicting no change", "least_change_taken_as_resolved": "0.65 eV"}, "hole barrier": {"bar": "missed, with an error in a change of substrate of 0.80 eV, against a bar of 0.40 and 1.71 for predicting no change", "least_change_taken_as_resolved": "0.8 eV"}}, "failed": {"a barrier's change between two metals on one substrate": "an error of 0.44 eV, against a bar of 0.40 and 0.38 for predicting no change", "work of separation": "an error in a change of 1.04 J/m², against a bar of 0.45 and 0.54 for predicting no change"}}, "known_limit": "Against measurements of liquid metals on crystals with a gap, this method's works of separation did worse than predicting no change. They are those of ideal, clean faces, and can be many times the measured ones, above all on diamond, SiC and nitrides.", "warnings": ["Nothing tests how far the two crystals would react in time, or whether this interface could be grown. Other faces, endings or oxygen contents can give very different values."], "substrate": {"formula": "ZrSiO4", "space_group": "I4_1/amd", "lattice_lengths_A": [6.605, 6.605, 5.99], "face": "(100)", "cells_in_the_ending": 1, "outer_planes_before_relaxing": "O₂, Zr₂Si₂O₄ at 1.2 Å, O₂ at 2.4 Å", "on_the_relaxed_bare_face": "each element's outermost atom lies at a depth of 0.0 Å for O, 1.1 Å for Si and 1.2 Å for Zr", "hse06_gap_eV": 6.49, "r2scan_rvv10_gap_without_spin_orbit_coupling_eV": 5.27, "spin_orbit_coupling_included": true, "bare_ionisation_energy_eV": 9.01, "bare_electron_affinity_eV": 2.52}, "film": {"formula": "RuAl", "space_group": "Pm-3m", "lattice_lengths_A": [2.979, 2.979, 2.979], "face": "(110)", "cells_in_the_ending": 1, "outer_planes_before_relaxing": "RuAl, RuAl at 2.1 Å", "on_the_relaxed_bare_face": "each element's outermost atom lies at a depth of 0.0 Å for Ru and 0.0 Å for Al", "note": "The lattice lengths are the unstrained crystal's, and the bare levels the strained film's.", "bare_work_function_eV": 4.78}, "fit": "6 cells of RuAl(110) on 2 of ZrSiO₄(100), with [001] along [001], in 79.1 Å² and 216 atoms; the film is strained by +4.5% and +0.5% in the plane and −1.3% along its normal", "values": {"electron_barrier_eV": 1.9, "hole_barrier_eV": 4.59, "work_of_separation_J_per_m2": 1.08, "shortest_distance_across_A": 1.85, "interface_dipole_eV": 0.36}, "standard_errors": {}, "definitions": {"electron_barrier_eV": "The substrate's conduction edge less the Fermi level.", "hole_barrier_eV": "The Fermi level less the substrate's valence edge.", "work_of_separation_J_per_m2": "The energy to part the interface into two relaxed slabs, with the film still strained.", "shortest_distance_across_A": "The shortest distance between an atom of the substrate and one of the film.", "interface_dipole_eV": "How far joining raises the film's levels against the substrate's, from where a common vacuum level puts them."}, "search": ["the learned potential PET-MAD, with D3's dispersion, relaxed 32 placings, and has a work of separation of 1.34 J/m² for this one", "ZrSiO₄ ends, before relaxing and in one cell of its face, in O₂, Zr₂Si₂O₄ at 1.2 Å, O₂ at 2.4 Å", "RuAl ends, before relaxing and in one cell of its face, in RuAl, RuAl at 2.1 Å"], "other_endings": [], "bonding": "shortest distance across 1.85 Å (Al–O, the film's atom first); contacts within 1.17 times their covalent radii and 0.7 Å of both atoms' shortest: Al–O 3.8 per nm² at 1.85–2.05 Å, Ru–O 3.8 per nm² at 2.13–2.30 Å, Al–Zr 3.8 per nm² at 3.24–3.33 Å", "structure": {"cell_A": [[5.99, 0.0, 0.0], [0.0, 13.211, 0.0], [0.0, 0.0, 44.8]], "symbols": "O O Zr Zr Si Si O O O O O O O O Zr Zr Si Si O O O O O O O O Zr Zr Si Si O O O O O O O O Zr Zr Si Si O O O O O O O O Zr Zr Si Si O O O O O O O O Zr Zr Si Si O O O O O O O O Zr Zr Si Si O O O O O O O O Zr Zr Si Si O O O O O O O O Zr Zr Si Si O O O O O O O O Zr Zr Si Si O O O O O O O O Zr Zr Si Si O O O O O O O O Zr Zr Si Si O O O O O O Ru Al Ru Al Ru Al Ru Al Ru Al Ru Al Ru Al Ru Al Ru Al Ru Al Ru Al Ru Al Ru Al Ru Al Ru Al Ru Al Ru Al Ru Al Ru Al Ru Al Ru Al Ru Al Ru Al Ru Al Ru Al Ru Al Ru Al Ru Al Ru Al Ru Al Ru Al Ru Al Ru Al Ru Al Ru Al Ru Al", "substrate_atoms": 144, "positions_from_the_learned_potential_A": [[4.75, 3.3, 6.97], [5.73, 13.21, 6.97], [1.43, 13.21, 8.19], [3.07, 3.3, 8.19], [5.96, 3.3, 8.03], [4.52, 13.21, 8.03], [1.11, 2.11, 8.01], [3.39, 1.19, 8.01], [1.11, 4.49, 8.01], [3.39, 5.41, 8.01], [5.5, 13.21, 9.38], [4.98, 3.3, 9.38], [1.9, 13.21, 10.23], [2.59, 3.3, 10.23], [4.51, 3.3, 11.44], [5.97, 13.21, 11.44], [2.99, 13.21, 11.44], [1.51, 3.3, 11.44], [4.06, 5.38, 11.45], [0.44, 4.52, 11.45], [4.06, 1.22, 11.45], [0.44, 2.08, 11.45], [2.57, 3.3, 12.66], [1.92, 0.0, 12.66], [4.92, 3.3, 13.53], [5.57, 0.0, 13.53], [1.5, 0.0, 14.75], [2.99, 3.3, 14.75], [0.0, 3.3, 14.75], [4.49, 0.0, 14.75], [1.07, 2.08, 14.75], [3.42, 1.22, 14.75], [1.07, 4.52, 14.75], [3.42, 5.39, 14.75], [5.57, 0.0, 15.96], [4.92, 3.3, 15.96], [1.92, 0.0, 16.83], [2.57, 3.3, 16.83], [4.49, 3.3, 18.05], [0.0, 0.0, 18.05], [2.99, 0.0, 18.05], [1.5, 3.3, 18.05], [4.07, 5.39, 18.05], [0.42, 4.52, 18.05], [4.07, 1.22, 18.05], [0.42, 2.08, 18.05], [2.57, 3.3, 19.27], [1.92, 0.0, 19.27], [4.92, 3.3, 20.13], [5.57, 0.0, 20.13], [1.5, 13.21, 21.32], [3.01, 3.3, 21.31], [0.01, 3.3, 21.33], [4.5, 13.2, 21.35], [1.07, 2.08, 21.35], [3.43, 1.21, 21.38], [1.07, 4.53, 21.35], [3.42, 5.4, 21.37], [5.56, 13.17, 22.59], [4.94, 3.31, 22.56], [1.91, 13.14, 23.47], [2.57, 3.31, 23.37], [4.52, 3.3, 24.62], [5.98, 0.02, 24.65], [2.99, 0.04, 24.67], [1.52, 3.3, 24.59], [4.1, 5.41, 24.54], [0.44, 4.51, 24.63], [4.1, 1.2, 24.53], [0.43, 2.09, 24.62], [2.66, 3.29, 25.74], [1.93, 6.34, 25.9], [4.75, 9.91, 6.97], [5.73, 6.6, 6.97], [1.43, 6.6, 8.19], [3.07, 9.91, 8.19], [5.96, 9.91, 8.03], [4.52, 6.6, 8.03], [1.11, 8.72, 8.01], [3.39, 7.79, 8.01], [1.11, 11.1, 8.01], [3.39, 12.02, 8.01], [5.5, 6.6, 9.38], [4.98, 9.91, 9.38], [1.9, 6.6, 10.23], [2.59, 9.91, 10.23], [4.51, 9.91, 11.44], [5.97, 6.61, 11.44], [2.99, 6.6, 11.44], [1.51, 9.91, 11.44], [4.06, 11.99, 11.45], [0.44, 11.13, 11.45], [4.06, 7.83, 11.45], [0.44, 8.69, 11.45], [2.57, 9.91, 12.66], [1.92, 6.61, 12.66], [4.92, 9.91, 13.53], [5.57, 6.61, 13.53], [1.5, 6.61, 14.75], [2.99, 9.91, 14.75], [0.0, 9.91, 14.75], [4.49, 6.61, 14.75], [1.07, 8.69, 14.75], [3.42, 7.82, 14.75], [1.07, 11.13, 14.75], [3.42, 11.99, 14.75], [5.57, 6.61, 15.96], [4.92, 9.91, 15.96], [1.92, 6.61, 16.83], [2.57, 9.91, 16.83], [4.49, 9.91, 18.05], [0.0, 6.61, 18.05], [2.99, 6.61, 18.05], [1.5, 9.91, 18.05], [4.07, 11.99, 18.05], [0.42, 11.13, 18.05], [4.07, 7.82, 18.05], [0.42, 8.69, 18.05], [2.57, 9.91, 19.27], [1.92, 6.61, 19.27], [4.92, 9.91, 20.13], [5.57, 6.61, 20.13], [1.5, 6.61, 21.32], [2.99, 9.91, 21.29], [5.99, 9.91, 21.34], [4.5, 6.61, 21.35], [1.07, 8.69, 21.36], [3.42, 7.83, 21.37], [1.07, 11.13, 21.36], [3.42, 11.99, 21.36], [5.56, 6.65, 22.59], [4.92, 9.91, 22.58], [1.91, 6.67, 23.47], [2.57, 9.91, 23.4], [4.45, 9.91, 24.63], [5.98, 6.59, 24.65], [2.99, 6.57, 24.67], [1.45, 9.91, 24.57], [4.02, 12.0, 24.87], [0.39, 11.13, 24.62], [4.02, 7.82, 24.87], [0.39, 8.69, 24.62], [2.52, 9.92, 25.78], [1.93, 0.27, 25.9], [3.95, 9.92, 37.83], [5.45, 12.12, 37.82], [3.95, 12.12, 35.78], [5.45, 9.92, 35.81], [3.95, 9.92, 33.74], [5.45, 12.12, 33.72], [3.96, 12.12, 31.66], [5.47, 9.92, 31.67], [3.96, 9.92, 29.64], [5.47, 12.12, 29.57], [4.06, 12.11, 27.5], [5.45, 9.92, 27.68], [3.95, 5.51, 37.83], [5.45, 7.71, 37.82], [3.95, 7.71, 35.78], [5.45, 5.51, 35.81], [3.95, 5.52, 33.74], [5.45, 7.72, 33.72], [3.96, 7.72, 31.66], [5.45, 5.52, 31.68], [3.94, 5.52, 29.64], [5.47, 7.72, 29.57], [4.06, 7.72, 27.5], [5.37, 5.45, 27.64], [3.95, 1.11, 37.83], [5.45, 3.31, 37.82], [3.95, 3.31, 35.78], [5.45, 1.11, 35.81], [3.95, 1.11, 33.74], [5.45, 3.31, 33.72], [3.94, 3.31, 31.67], [5.45, 1.11, 31.67], [3.94, 1.1, 29.64], [5.42, 3.31, 29.61], [3.8, 3.31, 27.49], [5.37, 1.17, 27.64], [0.96, 9.92, 37.83], [2.45, 12.12, 37.82], [0.96, 12.12, 35.78], [2.45, 9.92, 35.81], [0.95, 9.92, 33.74], [2.45, 12.12, 33.72], [0.96, 12.12, 31.65], [2.45, 9.92, 31.68], [0.98, 9.92, 29.58], [2.48, 12.11, 29.56], [1.01, 12.14, 27.51], [2.52, 9.91, 27.6], [0.96, 5.51, 37.83], [2.45, 7.71, 37.82], [0.96, 7.71, 35.78], [2.45, 5.51, 35.81], [0.95, 5.52, 33.74], [2.45, 7.72, 33.72], [0.96, 7.72, 31.65], [2.44, 5.52, 31.68], [0.95, 5.53, 29.6], [2.48, 7.72, 29.56], [1.01, 7.69, 27.5], [2.45, 5.54, 27.6], [0.96, 1.11, 37.83], [2.45, 3.31, 37.82], [0.96, 3.31, 35.78], [2.45, 1.11, 35.81], [0.95, 1.11, 33.74], [2.45, 3.31, 33.72], [0.94, 3.31, 31.67], [2.44, 1.11, 31.68], [0.95, 1.1, 29.6], [2.42, 3.31, 29.62], [0.9, 3.31, 27.61], [2.45, 1.08, 27.6]], "relaxed_positions_A": [[4.75, 3.3, 6.97], [5.73, 13.21, 6.97], [1.43, 13.21, 8.19], [3.07, 3.3, 8.19], [5.96, 3.3, 8.03], [4.52, 13.21, 8.03], [1.11, 2.11, 8.01], [3.39, 1.19, 8.01], [1.11, 4.49, 8.01], [3.39, 5.41, 8.01], [5.5, 13.21, 9.38], [4.98, 3.3, 9.38], [1.9, 13.21, 10.23], [2.59, 3.3, 10.23], [4.51, 3.3, 11.44], [5.97, 13.21, 11.44], [2.99, 13.21, 11.44], [1.51, 3.3, 11.44], [4.06, 5.38, 11.45], [0.44, 4.52, 11.45], [4.06, 1.22, 11.45], [0.44, 2.08, 11.45], [2.57, 3.3, 12.66], [1.92, 0.0, 12.66], [4.92, 3.3, 13.53], [5.57, 0.0, 13.53], [1.5, 0.0, 14.75], [2.99, 3.3, 14.75], [0.0, 3.3, 14.75], [4.49, 0.0, 14.75], [1.07, 2.08, 14.75], [3.42, 1.22, 14.75], [1.07, 4.52, 14.75], [3.42, 5.39, 14.75], [5.57, 0.0, 15.96], [4.92, 3.3, 15.96], [1.92, 0.0, 16.83], [2.57, 3.3, 16.83], [4.49, 3.3, 18.05], [0.0, 0.0, 18.05], [2.99, 0.0, 18.05], [1.5, 3.3, 18.05], [4.07, 5.39, 18.05], [0.42, 4.52, 18.05], [4.07, 1.22, 18.05], [0.42, 2.08, 18.05], [2.57, 3.3, 19.27], [1.92, 0.0, 19.27], [4.92, 3.3, 20.13], [5.57, 0.0, 20.13], [1.5, 13.21, 21.36], [3.01, 3.3, 21.33], [0.01, 3.3, 21.35], [4.5, 13.2, 21.36], [1.07, 2.08, 21.34], [3.42, 1.21, 21.36], [1.07, 4.53, 21.34], [3.42, 5.4, 21.36], [5.57, 13.17, 22.58], [4.92, 3.3, 22.56], [1.92, 13.16, 23.47], [2.56, 3.3, 23.36], [4.48, 3.3, 24.65], [5.99, 0.01, 24.68], [2.99, 0.03, 24.69], [1.5, 3.3, 24.58], [4.09, 5.4, 24.57], [0.43, 4.52, 24.6], [4.09, 1.2, 24.57], [0.43, 2.09, 24.6], [2.64, 3.3, 25.73], [1.9, 6.4, 25.9], [4.75, 9.91, 6.97], [5.73, 6.6, 6.97], [1.43, 6.6, 8.19], [3.07, 9.91, 8.19], [5.96, 9.91, 8.03], [4.52, 6.6, 8.03], [1.11, 8.72, 8.01], [3.39, 7.79, 8.01], [1.11, 11.1, 8.01], [3.39, 12.02, 8.01], [5.5, 6.6, 9.38], [4.98, 9.91, 9.38], [1.9, 6.6, 10.23], [2.59, 9.91, 10.23], [4.51, 9.91, 11.44], [5.97, 6.61, 11.44], [2.99, 6.6, 11.44], [1.51, 9.91, 11.44], [4.06, 11.99, 11.45], [0.44, 11.13, 11.45], [4.06, 7.83, 11.45], [0.44, 8.69, 11.45], [2.57, 9.91, 12.66], [1.92, 6.61, 12.66], [4.92, 9.91, 13.53], [5.57, 6.61, 13.53], [1.5, 6.61, 14.75], [2.99, 9.91, 14.75], [0.0, 9.91, 14.75], [4.49, 6.61, 14.75], [1.07, 8.69, 14.75], [3.42, 7.82, 14.75], [1.07, 11.13, 14.75], [3.42, 11.99, 14.75], [5.57, 6.61, 15.96], [4.92, 9.91, 15.96], [1.92, 6.61, 16.83], [2.57, 9.91, 16.83], [4.49, 9.91, 18.05], [0.0, 6.61, 18.05], [2.99, 6.61, 18.05], [1.5, 9.91, 18.05], [4.07, 11.99, 18.05], [0.42, 11.13, 18.05], [4.07, 7.82, 18.05], [0.42, 8.69, 18.05], [2.57, 9.91, 19.27], [1.92, 6.61, 19.27], [4.92, 9.91, 20.13], [5.57, 6.61, 20.13], [1.5, 6.61, 21.36], [3.0, 9.91, 21.33], [5.99, 9.91, 21.35], [4.5, 6.61, 21.36], [1.07, 8.69, 21.35], [3.42, 7.83, 21.35], [1.07, 11.12, 21.35], [3.42, 11.99, 21.35], [5.57, 6.64, 22.58], [4.91, 9.91, 22.58], [1.92, 6.66, 23.47], [2.58, 9.91, 23.41], [4.46, 9.91, 24.66], [5.99, 6.6, 24.68], [2.99, 6.58, 24.69], [1.47, 9.91, 24.59], [4.03, 12.0, 24.81], [0.41, 11.13, 24.6], [4.03, 7.82, 24.81], [0.41, 8.69, 24.6], [2.55, 9.91, 25.81], [1.9, 0.21, 25.9], [3.96, 9.91, 37.94], [5.46, 12.11, 37.93], [3.96, 12.11, 35.89], [5.46, 9.91, 35.92], [3.96, 9.91, 33.85], [5.46, 12.11, 33.83], [3.96, 12.11, 31.76], [5.48, 9.91, 31.76], [3.96, 9.91, 29.73], [5.48, 12.11, 29.67], [4.07, 12.12, 27.61], [5.45, 9.91, 27.75], [3.96, 5.51, 37.94], [5.46, 7.71, 37.93], [3.96, 7.71, 35.89], [5.46, 5.51, 35.92], [3.96, 5.51, 33.85], [5.46, 7.71, 33.83], [3.96, 7.72, 31.76], [5.46, 5.51, 31.78], [3.95, 5.52, 29.74], [5.48, 7.72, 29.67], [4.06, 7.71, 27.61], [5.38, 5.4, 27.72], [3.96, 1.1, 37.94], [5.46, 3.31, 37.93], [3.96, 3.31, 35.89], [5.46, 1.1, 35.92], [3.96, 1.11, 33.85], [5.46, 3.31, 33.83], [3.96, 3.31, 31.77], [5.46, 1.1, 31.78], [3.95, 1.1, 29.74], [5.42, 3.31, 29.67], [3.75, 3.31, 27.55], [5.38, 1.22, 27.72], [0.97, 9.91, 37.94], [2.46, 12.11, 37.93], [0.96, 12.11, 35.89], [2.46, 9.91, 35.92], [0.96, 9.91, 33.85], [2.46, 12.11, 33.83], [0.98, 12.12, 31.75], [2.45, 9.91, 31.78], [1.0, 9.91, 29.66], [2.49, 12.11, 29.66], [1.0, 12.12, 27.58], [2.54, 9.91, 27.65], [0.97, 5.51, 37.94], [2.46, 7.71, 37.93], [0.96, 7.71, 35.89], [2.46, 5.51, 35.92], [0.96, 5.51, 33.85], [2.46, 7.71, 33.83], [0.98, 7.71, 31.75], [2.45, 5.5, 31.79], [0.96, 5.52, 29.7], [2.49, 7.72, 29.66], [1.0, 7.7, 27.58], [2.48, 5.61, 27.7], [0.97, 1.1, 37.94], [2.46, 3.31, 37.93], [0.96, 3.31, 35.89], [2.46, 1.1, 35.92], [0.96, 1.11, 33.85], [2.46, 3.31, 33.83], [0.95, 3.31, 31.77], [2.45, 1.11, 31.79], [0.96, 1.09, 29.7], [2.45, 3.31, 29.75], [1.0, 3.31, 27.73], [2.48, 1.01, 27.7]], "largest_force_eV_per_A": 0.058}, "run_times": ["structure search with the learned potential PET-MAD and D3 (216 atoms): 416 s on 16 vCPUs (AMD EPYC).", "r²SCAN+rVV10 potentials and edges of a bulk crystal in our DFT code (12 atoms): 5 s on 16 vCPUs (AMD EPYC).", "HSE06 band edges of a bulk crystal in our DFT code (12 atoms): 9 s on 16 vCPUs (AMD EPYC).", "r²SCAN+rVV10 relaxation of a slab in our DFT code, 3 runs (72 to 216 atoms): 86 to 1,932 s each on 16 vCPUs (Intel Xeon).", "r²SCAN+rVV10 single point of a slab in our DFT code (216 atoms): 261 s on 60 vCPUs (AMD EPYC).", "r²SCAN+rVV10 single point of a slab in our DFT code, 2 runs (72 to 144 atoms): 111 to 477 s each on 16 vCPUs (AMD EPYC, Intel Xeon)."]}